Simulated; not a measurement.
{"series": "Vacancies, alone or with a guest, diffusing along the coincidence interface of IrAl(110) with O-terminated α-quartz SiO2(0001)", "what_changes": "the moving element", "about": "These values are gathered from the members' own records, and the series may have further members that aren't given here. A pair of members is compared in the methods that have both. The methods disagree on it if two put it in opposite orders, each by more than any stated margin, and it's otherwise too close to tell if one is within that margin. Signs are counted likewise. A percentage is null where the mean size is within the margin. Agreement between methods doesn't show that they're right.", "quantities": [{"quantity": "migration barrier in the easiest direction, in eV", "methods_and_checks": ["r²SCAN forms and saddles in the DFT code, from a learned potential's search, with the other methods as single points on those structures, scaled to their own lattices. They're at 0 K, with one defect in a small periodic cell. Each migration barrier counts from the lowest state in its own cell, so an interface that binds the mover can have a higher one than the crystal and still carry more. A migration barrier leaves out the cost of forming the defect. Antisites weren't sought beside a guest, while one of the host's own defects stands for any small group that was found with that atom less or more. Guests weren't tried inside the liner or cap. This sort missed its lab check, of activation energies along wires' interfaces. Differences between liners or caps were off by 0.39 eV, or 128% of their measured size. Real liners and caps are often amorphous, and ours are crystals. The clean interface already has Ir on sites of the crystal's Al (1.3 to 1.4 Å from the plane). Sites here are named by their atoms in the clean cell. So a guest or vacancy in such an atom's place is really on the other sublattice, and its binding includes that antisite's removal, while the other element in its place restores the crystal's order."], "members": [{"member": "the Al vacancy", "r²SCAN": 2.08, "PBEsol": 2.15, "RPBE": 1.93}, {"member": "Si in place of Al, with one Al vacancy", "r²SCAN": 3.17, "PBEsol": 3.14, "RPBE": 2.83}, {"member": "P in place of Al, with one Al vacancy", "r²SCAN": 3.23, "PBEsol": 3.35, "RPBE": 2.81}, {"member": "S in place of Al, with one Al vacancy", "note": "For S in place of Al, with one Al vacancy, at the interface: its route along [1-10] passes a form with an atom on another element's site, and such routes weren't sought systematically.", "r²SCAN": 2.95, "PBEsol": 3.04, "RPBE": 2.7}, {"member": "Cl in place of Al, with one Al vacancy", "r²SCAN": 3.03, "PBEsol": 2.85, "RPBE": 2.65}, {"member": "Ti in place of Al, with one Al vacancy", "r²SCAN": 3.61, "PBEsol": 3.5, "RPBE": 3.33}, {"member": "Cu in place of Al, with one Al vacancy", "note": "For Cu in place of Al, with one Al vacancy, at the interface: its route along [001] passes a form with an atom on another element's site, and such routes weren't sought systematically.", "r²SCAN": 3.24, "PBEsol": 3.45, "RPBE": 3.02}, {"member": "the Ir vacancy", "note": "At the interface its lowest form is Al on Ir and an empty site of Al, which in r²SCAN is 0.63 eV under the lowest listed one with no antisite.", "r²SCAN": 3.0, "PBEsol": 2.76, "RPBE": 2.59}], "agreement": {"margin": 0.05, "all methods": {"on_each_member's_sign": {"agree": 8, "disagree": 0}, "on_each_pair's_order": {"agree": 22, "disagree": 1, "too_close_to_tell": 5}}, "PBEsol against r²SCAN": {"on_each_member's_sign": {"agree": 8, "disagree": 0}, "on_each_pair's_order": {"agree": 23, "disagree": 1, "too_close_to_tell": 4}, "mean_difference": -0.00875, "mean_absolute_difference_as_percent_of_the_mean_size": 4.3, "mean_absolute_difference_in_changes_between_members_as_percent_of_their_mean_size": 41.2}, "RPBE against r²SCAN": {"on_each_member's_sign": {"agree": 8, "disagree": 0}, "on_each_pair's_order": {"agree": 23, "disagree": 0, "too_close_to_tell": 5}, "mean_difference": -0.306, "mean_absolute_difference_as_percent_of_the_mean_size": 10.1, "mean_absolute_difference_in_changes_between_members_as_percent_of_their_mean_size": 25.3}}}, {"quantity": "segregation energy of the lowest state, in eV (negative where it's bound)", "methods_and_checks": [{"for": ["the Al vacancy", "Si in place of Al, with one Al vacancy", "P in place of Al, with one Al vacancy", "Ti in place of Al, with one Al vacancy"], "about": "r²SCAN forms and saddles in the DFT code, from a learned potential's search, with the other methods as single points on those structures, scaled to their own lattices. They're at 0 K, with one defect in a small periodic cell. Each migration barrier counts from the lowest state in its own cell, so an interface that binds the mover can have a higher one than the crystal and still carry more. A migration barrier leaves out the cost of forming the defect. Antisites weren't sought beside a guest, while one of the host's own defects stands for any small group that was found with that atom less or more. Guests weren't tried inside the liner or cap. This sort missed its lab check, of activation energies along wires' interfaces. Differences between liners or caps were off by 0.39 eV, or 128% of their measured size. Real liners and caps are often amorphous, and ours are crystals. The clean interface already has Ir on sites of the crystal's Al (1.3 to 1.4 Å from the plane). Sites here are named by their atoms in the clean cell. So a guest or vacancy in such an atom's place is really on the other sublattice, and its binding includes that antisite's removal, while the other element in its place restores the crystal's order."}, {"for": ["S in place of Al, with one Al vacancy", "Cl in place of Al, with one Al vacancy", "Cu in place of Al, with one Al vacancy", "the Ir vacancy"], "about": "r²SCAN forms and saddles in the DFT code, from a learned potential's search, with the other methods as single points on those structures, scaled to their own lattices. They're at 0 K, with one defect in a small periodic cell. Each migration barrier counts from the lowest state in its own cell, so an interface that binds the mover can have a higher one than the crystal and still carry more. A migration barrier leaves out the cost of forming the defect. Antisites weren't sought beside a guest, while one of the host's own defects stands for any small group that was found with that atom less or more. Guests weren't tried inside the liner or cap. This sort missed its lab check, of activation energies along wires' interfaces. Differences between liners or caps were off by 0.39 eV, or 128% of their measured size. Real liners and caps are often amorphous, and ours are crystals. The perfect crystal's energy, from which a segregation energy counts, is corrected to a cell of 432 sites, by r²SCAN's change there, in every method. The clean interface already has Ir on sites of the crystal's Al (1.3 to 1.4 Å from the plane). Sites here are named by their atoms in the clean cell. So a guest or vacancy in such an atom's place is really on the other sublattice, and its binding includes that antisite's removal, while the other element in its place restores the crystal's order."}], "members": [{"member": "the Al vacancy", "r²SCAN": 1.68, "PBEsol": 1.51, "RPBE": 1.43}, {"member": "Si in place of Al, with one Al vacancy"}, {"member": "P in place of Al, with one Al vacancy"}, {"member": "S in place of Al, with one Al vacancy", "note": "For S in place of Al, with one Al vacancy, at the interface: its route along [1-10] passes a form with an atom on another element's site, and such routes weren't sought systematically."}, {"member": "Cl in place of Al, with one Al vacancy"}, {"member": "Ti in place of Al, with one Al vacancy"}, {"member": "Cu in place of Al, with one Al vacancy", "note": "For Cu in place of Al, with one Al vacancy, at the interface: its route along [001] passes a form with an atom on another element's site, and such routes weren't sought systematically.", "r²SCAN": 2.6, "PBEsol": 2.32, "RPBE": 2.16}, {"member": "the Ir vacancy", "note": "At the interface its lowest form is Al on Ir and an empty site of Al, which in r²SCAN is 0.63 eV under the lowest listed one with no antisite.", "r²SCAN": -0.31, "PBEsol": -0.17, "RPBE": -0.27}]}, {"quantity": "migration barrier in the easiest direction less the perfect crystal's, in eV", "methods_and_checks": ["r²SCAN forms and saddles in the DFT code, from a learned potential's search, with the other methods as single points on those structures, scaled to their own lattices. They're at 0 K, with one defect in a small periodic cell. Each migration barrier counts from the lowest state in its own cell, so an interface that binds the mover can have a higher one than the crystal and still carry more. A migration barrier leaves out the cost of forming the defect. Antisites weren't sought beside a guest, while one of the host's own defects stands for any small group that was found with that atom less or more. Guests weren't tried inside the liner or cap. This sort missed its lab check, of activation energies along wires' interfaces. Differences between liners or caps were off by 0.39 eV, or 128% of their measured size. Real liners and caps are often amorphous, and ours are crystals. The clean interface already has Ir on sites of the crystal's Al (1.3 to 1.4 Å from the plane). Sites here are named by their atoms in the clean cell. So a guest or vacancy in such an atom's place is really on the other sublattice, and its binding includes that antisite's removal, while the other element in its place restores the crystal's order."], "members": [{"member": "the Al vacancy", "r²SCAN": -0.43, "RPBE": -0.29}, {"member": "Si in place of Al, with one Al vacancy", "r²SCAN": 0.55, "PBEsol": 0.58, "RPBE": 0.51}, {"member": "P in place of Al, with one Al vacancy", "r²SCAN": 0.6, "PBEsol": 0.79, "RPBE": 0.49}, {"member": "S in place of Al, with one Al vacancy", "note": "For S in place of Al, with one Al vacancy, at the interface: its route along [1-10] passes a form with an atom on another element's site, and such routes weren't sought systematically.", "r²SCAN": 0.86, "PBEsol": 0.9, "RPBE": 0.81}, {"member": "Cl in place of Al, with one Al vacancy", "r²SCAN": 0.56, "PBEsol": 0.54, "RPBE": 0.49}, {"member": "Ti in place of Al, with one Al vacancy", "r²SCAN": -0.06, "PBEsol": -0.09, "RPBE": 0.04}, {"member": "Cu in place of Al, with one Al vacancy", "note": "For Cu in place of Al, with one Al vacancy, at the interface: its route along [001] passes a form with an atom on another element's site, and such routes weren't sought systematically.", "r²SCAN": 0.62, "PBEsol": 0.89, "RPBE": 0.71}, {"member": "the Ir vacancy", "note": "At the interface its lowest form is Al on Ir and an empty site of Al, which in r²SCAN is 0.63 eV under the lowest listed one with no antisite.", "r²SCAN": -1.78, "PBEsol": -1.81, "RPBE": -1.65}]}, {"quantity": "activation energy of that mover's dilute flux in the easiest direction less the perfect crystal's, in eV (with the segregation energy counted)", "methods_and_checks": [{"for": ["the Al vacancy", "Si in place of Al, with one Al vacancy", "P in place of Al, with one Al vacancy", "Ti in place of Al, with one Al vacancy"], "about": "r²SCAN forms and saddles in the DFT code, from a learned potential's search, with the other methods as single points on those structures, scaled to their own lattices. They're at 0 K, with one defect in a small periodic cell. Each migration barrier counts from the lowest state in its own cell, so an interface that binds the mover can have a higher one than the crystal and still carry more. A migration barrier leaves out the cost of forming the defect. Antisites weren't sought beside a guest, while one of the host's own defects stands for any small group that was found with that atom less or more. Guests weren't tried inside the liner or cap. This sort missed its lab check, of activation energies along wires' interfaces. Differences between liners or caps were off by 0.39 eV, or 128% of their measured size. Real liners and caps are often amorphous, and ours are crystals. The clean interface already has Ir on sites of the crystal's Al (1.3 to 1.4 Å from the plane). Sites here are named by their atoms in the clean cell. So a guest or vacancy in such an atom's place is really on the other sublattice, and its binding includes that antisite's removal, while the other element in its place restores the crystal's order."}, {"for": ["S in place of Al, with one Al vacancy", "Cl in place of Al, with one Al vacancy", "Cu in place of Al, with one Al vacancy", "the Ir vacancy"], "about": "r²SCAN forms and saddles in the DFT code, from a learned potential's search, with the other methods as single points on those structures, scaled to their own lattices. They're at 0 K, with one defect in a small periodic cell. Each migration barrier counts from the lowest state in its own cell, so an interface that binds the mover can have a higher one than the crystal and still carry more. A migration barrier leaves out the cost of forming the defect. Antisites weren't sought beside a guest, while one of the host's own defects stands for any small group that was found with that atom less or more. Guests weren't tried inside the liner or cap. This sort missed its lab check, of activation energies along wires' interfaces. Differences between liners or caps were off by 0.39 eV, or 128% of their measured size. Real liners and caps are often amorphous, and ours are crystals. The perfect crystal's energy, from which a segregation energy counts, is corrected to a cell of 432 sites, by r²SCAN's change there, in every method. The clean interface already has Ir on sites of the crystal's Al (1.3 to 1.4 Å from the plane). Sites here are named by their atoms in the clean cell. So a guest or vacancy in such an atom's place is really on the other sublattice, and its binding includes that antisite's removal, while the other element in its place restores the crystal's order."}], "members": [{"member": "the Al vacancy", "r²SCAN": 1.25, "PBEsol": 1.2, "RPBE": 1.14}, {"member": "Si in place of Al, with one Al vacancy", "r²SCAN": 0.95, "PBEsol": 0.97, "RPBE": 0.81}, {"member": "P in place of Al, with one Al vacancy", "r²SCAN": -0.78, "PBEsol": -0.34}, {"member": "S in place of Al, with one Al vacancy", "note": "For S in place of Al, with one Al vacancy, at the interface: its route along [1-10] passes a form with an atom on another element's site, and such routes weren't sought systematically.", "r²SCAN": 0.0, "PBEsol": 0.18, "RPBE": 0.14}, {"member": "Cl in place of Al, with one Al vacancy", "r²SCAN": -1.0, "PBEsol": -0.82, "RPBE": -0.92}, {"member": "Ti in place of Al, with one Al vacancy", "r²SCAN": 0.54, "PBEsol": 0.44, "RPBE": 0.49}, {"member": "Cu in place of Al, with one Al vacancy", "note": "For Cu in place of Al, with one Al vacancy, at the interface: its route along [001] passes a form with an atom on another element's site, and such routes weren't sought systematically.", "r²SCAN": 3.22, "PBEsol": 3.22, "RPBE": 2.88}, {"member": "the Ir vacancy", "note": "At the interface its lowest form is Al on Ir and an empty site of Al, which in r²SCAN is 0.63 eV under the lowest listed one with no antisite.", "r²SCAN": -2.09, "PBEsol": -1.99, "RPBE": -1.92}]}]}